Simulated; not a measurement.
{"material": "amorphous As₂₇Te₇₃", "family": "chalcogenide glasses", "design": {"Ge": 0, "As": 27, "Sb": 0, "Si": 0, "Ga": 0, "chalcogens": {"Te": 100}}, "nominal_atomic_percent": {"As": 27, "Te": 73.0}, "method": "One small cell of this glass, which a learned potential quenched from the melt. r²SCAN-D3 in the DFT code relaxed the atoms without spin, in a cell whose volume the potential had set, and HSE06 was run on the result. A gap lies between a cell's highest filled and lowest empty levels at Γ. The gap without tail states leaves about four orbitals per hundred atoms out of each band. The formation energy is from the elements' crystals, with no correction. The quench is many orders of magnitude faster than any real melt's, and the glass has no hydrogen or pores, so a deposited film may be denser or lighter. This composition may crystallise or unmix when it is really melted. In tests r²SCAN-D3 lowered the potential's resting cells by 20 to 75 meV/atom, so the potential's structures are approximate.", "check_against_measurements": "None of these values has been checked against measurements.", "atoms_in_the_cell": {"As": 22, "Te": 59}, "shows_crystalline_order": false, "formation_energy_ev_per_atom": 0.112, "r2scan_gap_ev": 0.704, "r2scan_gap_without_tail_states_ev": 0.956, "hse06_gap_ev": 0.98, "hse06_gap_without_tail_states_ev": 1.282, "relaxation": {"converged": true, "steps": 25, "energy_change_ev": -3.471, "largest_force_left_ev_per_angstrom": 0.055}, "structure_from_the_learned_potential": {"cubic_cell_side_angstrom": 13.955, "positions_angstrom": {"As": [[1.725, 6.206, 9.324], [5.758, 5.107, 2.176], [10.281, 7.846, 5.805], [8.71, 13.356, 12.67], [6.922, 5.147, 6.076], [10.585, 0.688, 1.817], [5.253, 1.069, 2.53], [3.445, 6.954, 3.37], [6.75, 1.074, 6.038], [10.774, 1.747, 8.151], [0.942, 11.758, 11.917], [3.726, 9.329, 11.415], [6.387, 3.148, 4.657], [7.961, 10.612, 5.907], [10.15, 13.039, 5.289], [5.662, 9.702, 6.213], [13.116, 11.763, 13.702], [5.652, 6.627, 0.129], [2.552, 9.452, 9.173], [10.739, 13.462, 11.237], [9.547, 6.774, 13.352], [6.945, 1.386, 0.747]], "Te": [[11.559, 12.256, 7.402], [12.105, 6.242, 10.02], [7.675, 8.249, 0.573], [6.695, 6.823, 3.991], [12.746, 8.252, 7.69], [1.356, 5.381, 2.9], [1.388, 1.576, 11.972], [8.037, 3.776, 1.468], [0.169, 9.848, 10.274], [9.386, 3.72, 9.234], [9.234, 13.642, 9.003], [12.616, 1.145, 0.108], [3.705, 8.18, 1.062], [5.796, 5.758, 10.019], [2.62, 5.721, 11.791], [0.979, 10.973, 1.487], [8.091, 10.944, 11.791], [3.559, 13.286, 1.394], [13.082, 8.751, 2.129], [2.375, 3.507, 1.029], [0.398, 0.912, 6.629], [10.668, 10.411, 10.838], [1.114, 12.897, 4.793], [9.604, 7.332, 10.686], [5.683, 11.626, 8.028], [12.545, 5.082, 12.804], [5.587, 11.658, 0.161], [9.672, 12.345, 0.964], [11.883, 9.407, 13.492], [13.6, 10.697, 6.102], [13.664, 2.736, 4.621], [4.025, 6.27, 7.966], [9.28, 9.476, 3.91], [4.089, 0.917, 6.51], [9.862, 1.721, 5.647], [12.185, 4.271, 1.703], [0.156, 13.684, 10.301], [8.03, 4.697, 12.696], [8.702, 8.763, 7.674], [3.201, 2.417, 9.999], [11.026, 2.127, 11.977], [4.251, 10.799, 4.281], [0.053, 6.665, 5.693], [1.057, 3.703, 8.601], [11.07, 6.635, 2.518], [2.147, 8.91, 4.7], [3.859, 3.381, 5.304], [2.954, 11.948, 8.374], [12.039, 13.165, 3.455], [4.439, 11.893, 11.61], [6.696, 0.861, 10.698], [1.529, 1.292, 2.584], [0.624, 6.975, 13.232], [6.77, 2.919, 8.63], [5.256, 2.105, 12.802], [6.73, 13.338, 3.914], [6.145, 8.487, 10.689], [12.532, 4.432, 6.763], [9.556, 5.178, 5.63]]}}, "structure_relaxed_by_dft": {"cubic_cell_side_angstrom": 13.955, "positions_angstrom": {"As": [[1.515, 6.107, 9.766], [5.481, 4.964, 1.94], [10.091, 7.647, 5.778], [8.782, 13.182, 12.294], [6.435, 5.135, 6.062], [10.666, 0.641, 1.518], [4.991, 1.238, 2.379], [3.245, 6.97, 3.27], [6.858, 0.924, 5.831], [10.65, 2.008, 7.961], [1.343, 11.43, 12.615], [4.198, 9.38, 11.753], [5.881, 3.038, 4.765], [8.038, 10.754, 5.906], [10.113, 13.229, 5.033], [5.782, 9.74, 5.918], [13.305, 11.614, 0.088], [5.676, 6.688, 0.116], [2.785, 9.528, 9.685], [10.803, 13.758, 10.992], [9.61, 7.265, 0.075], [6.641, 1.606, 0.55]], "Te": [[11.446, 12.224, 7.115], [12.026, 6.336, 9.975], [7.428, 8.43, 0.984], [5.968, 6.722, 3.938], [12.665, 8.296, 8.052], [1.219, 4.807, 3.514], [2.728, 1.093, 11.994], [7.813, 3.77, 1.562], [0.626, 9.374, 11.171], [9.167, 4.064, 8.689], [9.161, 13.937, 8.895], [12.663, 1.315, 13.78], [3.713, 8.317, 1.043], [5.626, 5.881, 9.675], [3.011, 5.854, 11.901], [0.999, 10.686, 1.939], [8.651, 10.84, 11.175], [3.63, 13.266, 1.228], [13.151, 8.472, 2.259], [1.863, 3.475, 1.132], [0.269, 1.207, 6.473], [11.387, 10.448, 10.763], [1.442, 12.927, 5.579], [9.3, 7.053, 10.652], [5.733, 11.52, 7.892], [12.676, 5.392, 12.996], [5.893, 11.82, 0.339], [9.843, 12.332, 0.568], [12.109, 9.319, 13.53], [13.315, 10.958, 5.535], [13.344, 2.626, 4.063], [3.497, 6.065, 7.984], [9.668, 9.574, 4.087], [4.475, 0.143, 6.674], [9.942, 1.942, 5.437], [11.757, 4.014, 1.308], [0.742, 13.227, 10.76], [8.57, 5.222, 12.71], [8.563, 8.788, 7.589], [2.894, 2.271, 9.465], [10.784, 2.283, 11.898], [4.327, 10.883, 4.086], [0.206, 6.54, 6.446], [0.547, 3.663, 9.43], [10.797, 6.459, 2.386], [2.451, 8.958, 4.779], [3.477, 2.661, 5.655], [2.947, 12.082, 9.11], [12.043, 13.099, 3.25], [5.065, 11.878, 11.673], [6.849, 1.393, 10.858], [1.12, 0.977, 2.254], [1.098, 6.626, 13.876], [6.667, 2.851, 8.533], [5.143, 2.898, 12.688], [6.909, 13.692, 3.435], [6.28, 8.454, 10.41], [12.156, 4.691, 5.86], [8.712, 5.465, 4.714]]}}, "run_times": ["a learned potential's quench at 0.5 K/ps in LAMMPS, 4 melts to a run, 4 runs (400 atoms): 6,447 to 6,475 s each on 4 vCPUs (AMD EPYC).", "a learned potential's quench of 6 small cells in LAMMPS (81 atoms): 341 s on 4 vCPUs (AMD EPYC).", "r²SCAN-D3 relaxation, 6 runs (81 to 82 atoms): 204 to 555 s each on 16 vCPUs (AMD EPYC).", "r²SCAN-D3 single point, 6 runs (81 to 82 atoms): 10 to 21 s each on 16 vCPUs (AMD EPYC).", "HSE06 single point, 6 runs (81 to 82 atoms): 34 to 71 s each on 16 vCPUs (AMD EPYC, Intel Xeon)."]}